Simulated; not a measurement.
{"film": "amorphous In–Ga–Zn oxide (In:Ga:Zn = 2:1:1)", "defect": "an added N₂ molecule", "series": "N₂ molecules in amorphous In–Ga–Zn oxide (In:Ga:Zn = 2:1:1), from site to site", "method": "Plane-wave PAW DFT in our DFT code, at the one k-point (¼, ¼, ¼) and at the film's own fixed lattice. r²SCAN found the structures, with the middle of a smooth cutoff at 330 eV in the searches and then at 540 eV. HSE06, DD-PBE0 and HISS are single points at those structures, at 510 eV. DD-PBE0 has 1/ε∞ = 0.267 of exact exchange, by the film's calculated ε∞, and HISS is a double range-separated hybrid. An even number of electrons was relaxed without spin, and then tested for a lower magnetic state in r²SCAN, but not in the hybrids. \"HSE06, relaxed\" is no single point, but has each structure converged again in HSE06. At each charge DFT relaxed starting structures about the site. Where a first round of those gave a form of the wanted sort, with an even number of electrons, a learned potential proposed more. The lowest form of that sort was taken, which needn't be the lowest in the cell. Where hops were searched, it then settled, step by step, into any lower minimum that it reaches with its charge kept, either over less than 0.2 eV or, if that minimum is no hop away, by a way no higher than its lowest hop. The film wasn't annealed about it. Only whole, neutral N₂ was searched. The first starts lay within about 3.5 Å of the chosen O, and were followed wherever they relaxed to. No dispersion correction was added, which would lower a molecule's energy in the film. Its turning and rattling are treated as harmonic vibrations, which is crude in a wide void. A hop moves the defect by over 1.5 Å, or changes which anions are bonded to each other. It keeps its charge all the way, and in r²SCAN has a barrier back of at least 0.15 eV. Ways on which the charge leaves for a band weren't aimed at, and don't count. A hop may only cross the void that it's in, and leaving that can take several times as much, so the lowest doesn't show how mobile it is. It starts beside its cell's widest void, so the barriers to leaving that are probably higher than those between narrower places. A hop's barrier is r²SCAN's highest saddle over the start, with no zero-point energy or correction for images. Where it has several, those within 0.1 eV of that one were tested too, and some lower ones, as where its prefactor is large. Its rate adds the waiting time over any of them that lengthens the wait by a quarter or more in some method. An untested one may still be the slowest. A rate is along that one way, and counts no time in any minimum but the start. A hop's end may fall further. A single hop may be undone, so these aren't the activation energies of diffusion. Climbing-image nudged elastic bands (NEBs) ran towards the likeliest neighbouring minima. A saddle was sought at each hump, and any that converged was relaxed down both sides, until saddles, or NEBs with no hump, joined the two ends, or a few rounds had run. The lowest hops found are given, with each sort of end in turn. Rates are from harmonic transition-state theory with quantum modes and no thermal expansion, times Skodje and Truhlar's tunnelling factor for a parabolic barrier. A prefactor is one saddle's rate divided by exp(−barrier/kT), so it includes the zero-point energy, which the barrier leaves out. Every method's rate has r²SCAN's prefactor, in which any other mode within 15 cm⁻¹ of zero counts as 15. The modes are the whole cell's, at the lower cutoff. Structures and charges are r²SCAN's. A way that was still unjoined after a few rounds of NEBs was dropped, unless those put it under every joined hop, in which case more were run. In, Ga and Zn count as bonded to O, F or N within 2.65, 2.35 and 2.5 Å, and to Cl within 0.35 more. Two anions are bonded within 2.1 Å, or 2.3 with Cl. A metal's count of O leaves out an added O₂. Its bond to O is broken or made if it passes that length by 0.15 Å on both sides.", "film's_making": "The film is modelled by 8 cubic, periodic and stoichiometric cells of 171 atoms, with no surface and no hydrogen of their own. A learned potential cooled each from a melt, at 10 K/ps from 1,900 to 700 K, at no pressure. r²SCAN relaxed the cells to zero pressure, though a cube keeps a shear stress of about 1 GPa, and aged them: it put a vacancy (neutral, and +2) or a proton at each O, or a hydride beside each metal atom, relaxed, undid that and relaxed again, and kept any form that was over 0.04 eV lower with no O–O or metal–metal bond. A wider search can still find lower ones. A sputtered or ALD film isn't made so, and its structure may differ.", "known_errors": "At 14 sites of seven such defects in two compositions, r²SCAN's search was repeated with about twice the starts and paths. Two, of F and Cl in an O's place, found lower starts and hadn't ended. Of the others' 14 lowest barriers, eight stayed within 0.05 eV, and six fell, by 3 to 23%, so a lower hop is often missed. Converged again in cells four times as large, in r²SCAN at the lower cutoff, 13 barriers moved by 0.06 eV (root mean square; 4% of their mean), and one of them by about 20%. Another, which moves 26 atoms, didn't converge there. At the same structures, 94 r²SCAN barriers, none of them O₂'s, differed in VASP by 0.05 eV (root mean square; 4% of their mean), and the oxide ion's by 9%. Against the RPA at the same structures, 131 barriers of F, Cl, N₂ and the oxide ion differed by 8% in r²SCAN, 4% in HSE06, 5% in DD-PBE0 and 14% in HISS (root mean squares, over their mean of 1.3 eV). These defects' prefactors weren't tested, and nor was the harmonic approximation.", "lab_check": "We know of no measured barrier or rate that is surely this defect's, so these values are unchecked.", "cell": {"atoms": "In36 Ga18 Zn18 O99", "side_Å": 13.0, "film's_density_g/cm³": 6.1}, "site": "cell 3, site 142, an O that was chosen beside its cell's widest void", "charges": [{"charge": "0", "start": {"it_is": "an N₂ molecule", "bonds": ["N–N at 1.096 Å"], "its_anions": [{"atom": "N", "its_metals_(and_how_many_O_each_has)": "none", "Bader_charge_e": -0.09}, {"atom": "N", "its_metals_(and_how_many_O_each_has)": "none", "Bader_charge_e": 0.01}]}, "search": "12 relaxations at neighbouring places, 21 NEBs and 12 saddles, some of which may be the same", "hops": [{"hop": "N₂ moves to another place", "its_move_Å": 5.27, "saddles_on_the_way": 3, "film's_change": {"furthest_move": "N by 5.57 Å", "move_over_0.5_Å": "2 N, 2 O, 2 Zn and 1 In", "bonds_broken": "2 In–O and 2 Zn–O", "bonds_made": "3 In–O and 1 Zn–O"}, "saddle": {"its_unstable_mode_moves_most": "N", "bonds": ["N–N at 1.097 Å"], "its_anions": [{"atom": "N", "its_metals_(and_how_many_O_each_has)": "In at 2.35 Å (4 O)", "Bader_charge_e": -0.04}, {"atom": "N", "its_metals_(and_how_many_O_each_has)": "In at 2.46 Å (5 O)", "Bader_charge_e": -0.03}], "atoms_within_3.5_Å_of_the_moving_N_xyz": "N 0.00 0.00 0.00; N -0.44 -0.04 -1.00; In 2.11 -1.04 -0.11; O -0.65 2.35 -0.49; O -1.16 -2.23 0.29; O 1.10 -2.04 -1.62; O 2.20 1.50 -1.57; In -2.34 1.48 -1.39; Ga 0.87 2.73 -1.33; O 3.05 0.46 1.02; Ga -0.54 -2.90 -1.36; O -1.03 1.98 2.37; Ga -2.82 -1.47 0.67; O 1.66 -2.65 1.16; O -3.28 -0.20 -0.64", "imaginary_wavenumber_cm⁻¹": 109}, "end": {"it_is": "an N₂ molecule", "bonds": ["N–N at 1.094 Å"], "its_anions": [{"atom": "N", "its_metals_(and_how_many_O_each_has)": "none", "Bader_charge_e": 0.02}, {"atom": "N", "its_metals_(and_how_many_O_each_has)": "In at 2.32 Å (5 O)", "Bader_charge_e": -0.12}]}, "end_over_the_start_eV": {"r²SCAN": 0.34, "HSE06": 0.24, "DD-PBE0": 0.22, "HISS": 0.08, "HSE06, relaxed": 0.27}, "barrier_eV": {"r²SCAN": 2.6, "HSE06": 2.54, "DD-PBE0": 2.51, "HISS": 2.41}, "barrier's_range_across_methods": {"eV": 0.19, "percent_of_their_mean": 8}, "zero-point_change_eV": 0.04, "rates": {"100 °C": {"prefactor_THz": 0.098, "log10_of_the_rate_per_second": {"r²SCAN": -24.1, "HSE06": -23.3, "DD-PBE0": -22.9, "HISS": -21.5}, "range_in_decades": 2.6}, "250 °C": {"prefactor_THz": 0.11, "log10_of_the_rate_per_second": {"r²SCAN": -14.0, "HSE06": -13.4, "DD-PBE0": -13.2, "HISS": -12.1}, "range_in_decades": 1.9}, "400 °C": {"prefactor_THz": 0.12, "log10_of_the_rate_per_second": {"r²SCAN": -8.4, "HSE06": -7.9, "DD-PBE0": -7.7, "HISS": -6.9}, "range_in_decades": 1.5}}, "notes": ["At the saddle, relaxing in HSE06 led to another structure, with a move of 0.6 Å, so that has no value."]}], "barriers_of_the_other_hops_that_were_found,_in_r²SCAN_at_the_lower_cutoff_eV": [3.08]}], "note_on_the_runs": "A run of rough relaxations has up to four, with the time of all and the steps of the longest.", "run_times": ["rough r²SCAN relaxations of a search, in our DFT code, 3 runs (173 atoms): 743 to 1,174 s each on 4 vCPUs (AMD EPYC).", "rough r²SCAN bands, with their saddles and descents, in our DFT code, 21 runs (173 atoms): 282 to 6,316 s each on 4 vCPUs (AMD EPYC, AMD EPYC 9755, Intel Xeon).", "r²SCAN saddle search and single point, in our DFT code (173 atoms): 317 s on 8 vCPUs (AMD EPYC 9755).", "single points in HSE06, DD-PBE0, HISS, with the search for lower states, in our DFT code, 2 runs (173 atoms): 41 to 44 s each on one H100.", "HSE06 saddle search and single point, in our DFT code (173 atoms): 60 s on one H100.", "r²SCAN relaxation and single point, in our DFT code (173 atoms): 323 s on 8 vCPUs (AMD EPYC 9755).", "HSE06 relaxation and single point, in our DFT code (173 atoms): 26 s on one H100.", "the whole cell's rough r²SCAN force constants, by finite differences, in our DFT code, 2 runs (173 atoms): 208 to 213 s each on one H100."]}